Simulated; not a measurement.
{"material": "Pm-3m HfIr₃(100) on P6₃/mmc BN(0001)", "family": "metals on semiconductors and insulators", "design": {"substrate": "BN", "film": "HfIr3", "fit": 1}, "method": "One abrupt interface between two stoichiometric slabs in vacuum, at 0 K, with the film strained to the substrate. Indices are on the axes of each space group's standard setting. Each crystal was relaxed beforehand in r²SCAN+rVV10 in VASP. The learned potential PET-MAD ranked its faces and endings, and with D3 chose the arrangement, and but for magnetic metals and some other magnets set the film's thinning and inner displacements and each slab's far face, which DFT holds as they are. r²SCAN+rVV10 in our DFT code (PAW, 480 eV, dipole correction) relaxed up to 6 Å on each side of the interface, and the same atoms of each slab alone, for up to three pairs of endings. The values are those of the pair with the highest work of separation less the cost of its two cuts, which is the potential's less what the bare slabs gain in DFT. Band edges are those of the unstrained bulk crystals in HSE06, plus any spin–orbit shift from r²SCAN in VASP, lined up by the atoms' potentials in each slab's middle, and followed to the interface along any field there.", "check_against_measurements": {"summary": "The barriers were compared with published measurements on 249 pairs, whatever face was measured and with a pair's two barriers related by its measured gap, and were 0.45 eV off for electrons and 0.53 for holes (root mean square), with the largest misses on wide gaps. Their differences between two substrates under one metal beat predicting none, though for electrons only narrowly without the gaps of over 5 eV, but those between two metals on one substrate didn't: they were 0.44 eV off against 0.38, though 70% of those measured at 0.2 eV or more had the right sign. The works were compared with those of 62 pairs, mostly from liquid drops on ceramics or glass and then raised by 28% (the median by which the solid metals' calculated surface energies exceed their liquids' measured surface tensions), and were 0.76 J/m² too high on average, most of all on nitrides, SiC and diamond, and their differences were worse than predicting none (1.04 against 0.54 J/m²). The dipole is unchecked. Where two metals' barriers were calculated to differ by 0.65 eV or more, the measured difference was typically a third of that, so a ranking of metals is the calculation's, and may not hold in real contacts. The 25 electron barriers that were calculated at 0.6 eV or less, with 1.5 eV or more for holes, were 0.5 eV too low on average. About a fifth of the library was added after this comparison: most of its magnets, ordered alloys and semimetals, every crystal of over 24 atoms, and those with Pr, Nd or a noble gas. Eleven electron barriers with those metals, seven of them Cr's, were then 0.77 eV off, or 0.43 without Cr on BN, which was 2.2 eV too low. Three more were stopped unfinished.", "properties": {"electron barrier": {"bar": "missed, with an error in a change of substrate of 0.63 eV, against a bar of 0.40 and 1.31 for predicting no change", "least_change_taken_as_resolved": "0.65 eV"}, "hole barrier": {"bar": "missed, with an error in a change of substrate of 0.80 eV, against a bar of 0.40 and 1.71 for predicting no change", "least_change_taken_as_resolved": "0.8 eV"}}, "failed": {"a barrier's change between two metals on one substrate": "an error of 0.44 eV, against a bar of 0.40 and 0.38 for predicting no change", "work of separation": "an error in a change of 1.04 J/m², against a bar of 0.45 and 0.54 for predicting no change"}}, "known_limit": "Against measurements of liquid metals on crystals with a gap, this method's works of separation did worse than predicting no change. They are those of ideal, clean faces, and can be many times the measured ones, above all on diamond, SiC and nitrides.", "warnings": ["Nothing tests how far the two crystals would react in time, or whether this interface could be grown. Other faces, endings or oxygen contents can give very different values."], "substrate": {"formula": "BN", "space_group": "P6_3/mmc", "lattice_lengths_A": [2.502, 2.502, 6.471], "face": "(0001)", "cells_in_the_ending": 1, "outer_planes_before_relaxing": "BN, BN at 3.2 Å", "on_the_relaxed_bare_face": "each element's outermost atom lies at a depth of 0.0 Å for N and 0.0 Å for B", "hse06_gap_eV": 5.52, "r2scan_rvv10_gap_without_spin_orbit_coupling_eV": 4.72, "spin_orbit_coupling_included": false, "bare_ionisation_energy_eV": 6.64, "bare_electron_affinity_eV": 1.13}, "film": {"formula": "HfIr3", "space_group": "Pm-3m", "lattice_lengths_A": [3.926, 3.926, 3.926], "face": "(100)", "cells_in_the_ending": 1, "outer_planes_before_relaxing": "HfIr, Ir₂ at 2.0 Å", "on_the_relaxed_bare_face": "each element's outermost atom lies at a depth of 0.0 Å for Hf and 0.0 Å for Ir", "note": "The lattice lengths are the unstrained crystal's, and the bare levels the strained film's.", "bare_work_function_eV": 4.8}, "fit": "5 cells of HfIr₃(100) on 15 of BN(0001), with [02-1] along [7-5-20], in 81.3 Å² and 240 atoms; the film is strained by +4.7% and +0.8% in the plane and −2.1% along its normal", "values": {"electron_barrier_eV": 2.44, "hole_barrier_eV": 3.08, "work_of_separation_J_per_m2": 0.68, "shortest_distance_across_A": 2.21, "interface_dipole_eV": 1.23}, "standard_errors": {}, "definitions": {"electron_barrier_eV": "The substrate's conduction edge less the Fermi level.", "hole_barrier_eV": "The Fermi level less the substrate's valence edge.", "work_of_separation_J_per_m2": "The energy to part the interface into two relaxed slabs, with the film still strained.", "shortest_distance_across_A": "The shortest distance between an atom of the substrate and one of the film.", "interface_dipole_eV": "How far joining raises the film's levels against the substrate's, from where a common vacuum level puts them."}, "search": ["the learned potential PET-MAD, with D3's dispersion, relaxed 32 placings of 2 pairs of endings, and has a work of separation of 0.60 J/m² for this one", "BN ends, before relaxing and in one cell of its face, in BN, BN at 3.2 Å", "HfIr₃ ends, before relaxing and in one cell of its face, in HfIr, Ir₂ at 2.0 Å"], "other_endings": ["in the same DFT with HfIr₃ ending in Ir₂, HfIr at 2.0 Å, which ranks 0.04 J/m² behind: electron barrier 2.63 eV, hole barrier 2.89 eV, dipole +1.41 eV and work of separation 0.68 J/m², with a bare work function of 5.16 eV for HfIr₃ and Ir–N nearest across (its joined cell's furthest atom, of B, moved 0.70 Å)"], "bonding": "shortest distance across 2.21 Å (Ir–B, the film's atom first); contacts within 1.17 times their covalent radii and 0.7 Å of both atoms' shortest: Ir–B 4.9 per nm² at 2.21–2.50 Å, Ir–N 2.5 per nm² at 2.22–2.29 Å, Hf–N 7.4 per nm² at 2.36–2.78 Å, Hf–B 13.5 per nm² at 2.60–2.99 Å", "structure": {"cell_A": [[-2.502, 8.668, 0.0], [-8.758, -2.167, 0.0], [0.0, 0.0, 43.2]], "symbols": "B N B N B N B N B N B N B N B N B N B N B N B N B N B N B N B N B N B N B N B N B N B N B N B N B N B N B N B N B N B N B N B N B N B N B N B N B N B N B N B N B N B N B N B N B N B N B N B N B N B N B N B N B N B N B N B N B N B N B N B N B N B N B N B N B N B N B N B N B N B N B N B N B N B N B N B N B N B N B N B N B N B N B N B N B N B N B N B N B N B N Ir Ir Hf Ir Ir Ir Hf Ir Ir Ir Hf Ir Ir Ir Hf Ir Ir Ir Hf Ir Ir Ir Hf Ir Ir Ir Hf Ir Ir Ir Hf Ir Ir Ir Hf Ir Ir Ir Hf Ir Ir Ir Hf Ir Ir Ir Hf Ir Ir Ir Hf Ir Ir Ir Hf Ir Ir Ir Hf Ir", "substrate_atoms": 180, "positions_from_the_learned_potential_A": [[-7.49, 1.44, 7.34], [-6.24, 0.72, 7.34], [-6.27, 0.71, 10.66], [-7.52, 1.44, 10.66], [-7.51, 1.44, 14.03], [-6.26, 0.72, 14.03], [-6.26, 0.72, 17.27], [-7.51, 1.44, 17.27], [-7.5, 1.46, 20.6], [-6.25, 0.74, 20.59], [-6.29, 0.72, 23.75], [-7.53, 1.44, 23.78], [-8.74, 3.61, 7.34], [-7.49, 2.89, 7.34], [-7.52, 2.88, 10.66], [-8.77, 3.6, 10.66], [-8.76, 3.61, 14.03], [-7.51, 2.89, 14.03], [-7.51, 2.89, 17.27], [-8.76, 3.61, 17.27], [-8.75, 3.62, 20.63], [-7.5, 2.9, 20.62], [-7.51, 2.87, 23.87], [-8.74, 3.59, 24.14], [-9.99, 5.78, 7.34], [-8.74, 5.06, 7.34], [-8.77, 5.05, 10.66], [-10.02, 5.77, 10.66], [-10.01, 5.78, 14.03], [-8.76, 5.06, 14.03], [-8.76, 5.06, 17.27], [-10.01, 5.78, 17.27], [-10.0, 5.79, 20.61], [-8.75, 5.07, 20.63], [-8.77, 5.07, 24.24], [-10.04, 5.78, 23.94], [-4.99, 1.44, 7.34], [-3.74, 0.72, 7.34], [-3.76, 0.71, 10.66], [-5.01, 1.44, 10.66], [-5.0, 1.44, 14.03], [-3.75, 0.72, 14.03], [-3.75, 0.72, 17.27], [-5.0, 1.44, 17.27], [-5.0, 1.46, 20.59], [-3.74, 0.74, 20.57], [-3.77, 0.7, 23.83], [-5.03, 1.39, 23.99], [-6.24, 3.61, 7.34], [-4.99, 2.89, 7.34], [-5.01, 2.88, 10.66], [-6.27, 3.6, 10.66], [-6.26, 3.61, 14.03], [-5.0, 2.89, 14.03], [-5.0, 2.89, 17.27], [-6.26, 3.61, 17.27], [-6.25, 3.62, 20.62], [-5.0, 2.9, 20.6], [-5.02, 2.87, 24.32], [-6.27, 3.6, 23.92], [-7.49, 5.78, 7.34], [-6.24, 5.06, 7.34], [-6.27, 5.05, 10.66], [-7.52, 5.77, 10.66], [-7.51, 5.78, 14.03], [-6.26, 5.06, 14.03], [-6.26, 5.06, 17.27], [-7.51, 5.78, 17.27], [-7.5, 5.79, 20.61], [-6.25, 5.07, 20.63], [-6.28, 5.03, 23.99], [-7.52, 5.78, 23.96], [-6.24, -0.72, 7.34], [-7.49, 7.22, 7.34], [-7.52, 7.21, 10.66], [-6.27, -0.73, 10.66], [-6.26, -0.72, 14.03], [-7.51, 7.22, 14.03], [-7.51, 7.22, 17.27], [-6.26, -0.72, 17.27], [-6.25, -0.71, 20.59], [-7.5, 7.24, 20.59], [-7.53, 7.23, 23.86], [-6.28, -0.72, 23.67], [-2.49, 1.44, 7.34], [-1.23, 0.72, 7.34], [-1.26, 0.71, 10.66], [-2.51, 1.44, 10.66], [-2.5, 1.44, 14.03], [-1.25, 0.72, 14.03], [-1.25, 0.72, 17.27], [-2.5, 1.44, 17.27], [-2.49, 1.46, 20.58], [-1.24, 0.74, 20.58], [-1.27, 0.7, 23.84], [-2.51, 1.44, 23.76], [-3.74, 3.61, 7.34], [-2.49, 2.89, 7.34], [-2.51, 2.88, 10.66], [-3.76, 3.6, 10.66], [-3.75, 3.61, 14.03], [-2.5, 2.89, 14.03], [-2.5, 2.89, 17.27], [-3.75, 3.61, 17.27], [-3.75, 3.62, 20.62], [-2.5, 2.9, 20.61], [-2.51, 2.88, 23.82], [-3.75, 3.59, 23.98], [-4.99, 5.78, 7.34], [-3.74, 5.06, 7.34], [-3.76, 5.05, 10.66], [-5.01, 5.77, 10.66], [-5.0, 5.78, 14.03], [-3.75, 5.06, 14.03], [-3.75, 5.06, 17.27], [-5.0, 5.78, 17.27], [-5.0, 5.8, 20.61], [-3.75, 5.07, 20.63], [-3.76, 5.03, 24.07], [-5.02, 5.78, 24.05], [-3.74, -0.72, 7.34], [-4.99, 7.22, 7.34], [-5.01, 7.21, 10.66], [-3.76, -0.73, 10.66], [-3.75, -0.72, 14.03], [-5.0, 7.22, 14.03], [-5.0, 7.22, 17.27], [-3.75, -0.72, 17.27], [-3.74, -0.71, 20.58], [-5.0, 7.24, 20.59], [-5.02, 7.23, 23.82], [-3.77, -0.74, 23.67], [-8.74, -0.72, 7.34], [-7.49, -1.44, 7.34], [-7.52, -1.45, 10.66], [-8.77, -0.73, 10.66], [-8.76, -0.72, 14.03], [-7.51, -1.44, 14.03], [-7.51, -1.44, 17.27], [-8.76, -0.72, 17.27], [-8.75, -0.71, 20.59], [-7.5, -1.43, 20.59], [-7.52, -1.45, 23.78], [-8.77, -0.77, 23.93], [-1.23, 3.61, 7.34], [-8.74, 0.72, 7.34], [-8.77, 0.71, 10.66], [-1.26, 3.6, 10.66], [-1.25, 3.61, 14.03], [-8.76, 0.72, 14.03], [-8.76, 0.72, 17.27], [-1.25, 3.61, 17.27], [-1.24, 3.62, 20.62], [-8.75, 0.73, 20.6], [-8.73, 0.69, 24.27], [-1.29, 3.57, 24.09], [-2.49, 5.78, 7.34], [-9.99, 2.89, 7.34], [-10.02, 2.88, 10.66], [-2.51, 5.77, 10.66], [-2.5, 5.78, 14.03], [-10.01, 2.89, 14.03], [-10.01, 2.89, 17.27], [-2.5, 5.78, 17.27], [-2.49, 5.79, 20.63], [-10.0, 2.9, 20.63], [-10.03, 2.86, 24.33], [-2.51, 5.77, 24.03], [-3.74, 7.95, 7.34], [-2.49, 7.22, 7.34], [-2.51, 7.21, 10.66], [-3.76, 7.94, 10.66], [-3.75, 7.95, 14.03], [-2.5, 7.22, 14.03], [-2.5, 7.22, 17.27], [-3.75, 7.95, 17.27], [-3.74, 7.96, 20.59], [-2.49, 7.24, 20.62], [-2.52, 7.22, 23.92], [-3.77, 7.92, 23.69], [-3.82, 1.72, 35.86], [-6.45, 7.56, 35.86], [-5.32, 0.42, 34.04], [-2.44, 0.2, 34.09], [-3.82, 1.72, 32.13], [-6.45, 7.57, 32.13], [-5.33, 0.42, 30.23], [-2.45, 0.2, 30.21], [-3.8, 1.71, 28.24], [-6.46, 7.57, 28.26], [-5.29, 0.41, 26.37], [-2.44, 0.18, 26.38], [-9.57, 2.15, 35.86], [-0.94, 1.49, 35.86], [-2.32, 3.02, 34.04], [-8.2, 0.63, 34.09], [-9.58, 2.15, 32.13], [-0.94, 1.5, 32.13], [-2.32, 3.01, 30.24], [-8.2, 0.62, 30.19], [-9.61, 2.16, 28.28], [-0.94, 1.5, 28.23], [-2.27, 3.08, 26.38], [-8.22, 0.63, 26.46], [-3.56, 7.35, 35.86], [-3.69, 4.53, 35.86], [-5.07, 6.05, 34.04], [-2.19, 5.83, 34.09], [-3.57, 7.35, 32.13], [-3.69, 4.53, 32.13], [-5.07, 6.06, 30.24], [-2.19, 5.85, 30.21], [-3.55, 7.38, 28.26], [-3.67, 4.54, 28.28], [-5.07, 6.04, 26.5], [-2.26, 5.83, 26.32], [-6.82, -0.88, 35.86], [-9.45, 4.96, 35.86], [-10.82, 6.49, 34.04], [-7.95, 6.27, 34.09], [-6.82, -0.88, 32.13], [-9.45, 4.97, 32.13], [-10.83, 6.5, 30.23], [-7.95, 6.27, 30.2], [-6.78, -0.94, 28.2], [-9.47, 4.97, 28.24], [-10.79, 6.48, 26.34], [-7.91, 6.21, 26.26], [-6.57, 4.75, 35.86], [-6.7, 1.93, 35.86], [-8.07, 3.45, 34.04], [-5.2, 3.23, 34.09], [-6.57, 4.75, 32.13], [-6.7, 1.93, 32.13], [-8.07, 3.45, 30.24], [-5.19, 3.23, 30.2], [-6.6, 4.75, 28.28], [-6.68, 1.92, 28.25], [-8.16, 3.46, 26.46], [-5.18, 3.2, 26.5]], "relaxed_positions_A": [[-7.49, 1.44, 7.34], [-6.24, 0.72, 7.34], [-6.27, 0.71, 10.66], [-7.52, 1.44, 10.66], [-7.51, 1.44, 14.03], [-6.26, 0.72, 14.03], [-6.26, 0.72, 17.27], [-7.51, 1.44, 17.27], [-7.51, 1.46, 20.52], [-6.27, 0.73, 20.5], [-6.29, 0.71, 23.66], [-7.53, 1.45, 23.78], [-8.74, 3.61, 7.34], [-7.49, 2.89, 7.34], [-7.52, 2.88, 10.66], [-8.77, 3.6, 10.66], [-8.76, 3.61, 14.03], [-7.51, 2.89, 14.03], [-7.51, 2.89, 17.27], [-8.76, 3.61, 17.27], [-8.77, 3.62, 20.56], [-7.52, 2.9, 20.56], [-7.52, 2.9, 23.85], [-8.75, 3.62, 24.09], [-9.99, 5.78, 7.34], [-8.74, 5.06, 7.34], [-8.77, 5.05, 10.66], [-10.02, 5.77, 10.66], [-10.01, 5.78, 14.03], [-8.76, 5.06, 14.03], [-8.76, 5.06, 17.27], [-10.01, 5.78, 17.27], [-10.02, 5.79, 20.51], [-8.77, 5.07, 20.54], [-8.79, 5.12, 24.26], [-10.06, 5.82, 23.87], [-4.99, 1.44, 7.34], [-3.74, 0.72, 7.34], [-3.76, 0.71, 10.66], [-5.01, 1.44, 10.66], [-5.0, 1.44, 14.03], [-3.75, 0.72, 14.03], [-3.75, 0.72, 17.27], [-5.0, 1.44, 17.27], [-5.02, 1.46, 20.51], [-3.76, 0.74, 20.48], [-3.78, 0.7, 23.66], [-5.04, 1.39, 23.9], [-6.24, 3.61, 7.34], [-4.99, 2.89, 7.34], [-5.01, 2.88, 10.66], [-6.27, 3.6, 10.66], [-6.26, 3.61, 14.03], [-5.0, 2.89, 14.03], [-5.0, 2.89, 17.27], [-6.26, 3.61, 17.27], [-6.27, 3.62, 20.56], [-5.02, 2.9, 20.55], [-5.03, 2.85, 24.31], [-6.28, 3.62, 23.97], [-7.49, 5.78, 7.34], [-6.24, 5.06, 7.34], [-6.27, 5.05, 10.66], [-7.52, 5.77, 10.66], [-7.51, 5.78, 14.03], [-6.26, 5.06, 14.03], [-6.26, 5.06, 17.27], [-7.51, 5.78, 17.27], [-7.52, 5.79, 20.53], [-6.27, 5.07, 20.56], [-6.29, 5.06, 24.04], [-7.53, 5.82, 23.97], [-6.24, -0.72, 7.34], [-7.49, 7.22, 7.34], [-7.52, 7.21, 10.66], [-6.27, -0.73, 10.66], [-6.26, -0.72, 14.03], [-7.51, 7.22, 14.03], [-7.51, 7.22, 17.27], [-6.26, -0.72, 17.27], [-6.26, -0.72, 20.49], [-7.51, 7.23, 20.48], [-7.54, 7.25, 23.71], [-6.29, -0.72, 23.47], [-2.49, 1.44, 7.34], [-1.23, 0.72, 7.34], [-1.26, 0.71, 10.66], [-2.51, 1.44, 10.66], [-2.5, 1.44, 14.03], [-1.25, 0.72, 14.03], [-1.25, 0.72, 17.27], [-2.5, 1.44, 17.27], [-2.51, 1.46, 20.49], [-1.26, 0.73, 20.47], [-1.28, 0.72, 23.54], [-2.53, 1.44, 23.58], [-3.74, 3.61, 7.34], [-2.49, 2.89, 7.34], [-2.51, 2.88, 10.66], [-3.76, 3.6, 10.66], [-3.75, 3.61, 14.03], [-2.5, 2.89, 14.03], [-2.5, 2.89, 17.27], [-3.75, 3.61, 17.27], [-3.77, 3.62, 20.55], [-2.51, 2.9, 20.52], [-2.54, 2.89, 23.69], [-3.75, 3.59, 23.99], [-4.99, 5.78, 7.34], [-3.74, 5.06, 7.34], [-3.76, 5.05, 10.66], [-5.01, 5.77, 10.66], [-5.0, 5.78, 14.03], [-3.75, 5.06, 14.03], [-3.75, 5.06, 17.27], [-5.0, 5.78, 17.27], [-5.01, 5.78, 20.54], [-3.76, 5.07, 20.56], [-3.75, 5.05, 24.17], [-5.02, 5.81, 24.05], [-3.74, -0.72, 7.34], [-4.99, 7.22, 7.34], [-5.01, 7.21, 10.66], [-3.76, -0.73, 10.66], [-3.75, -0.72, 14.03], [-5.0, 7.22, 14.03], [-5.0, 7.22, 17.27], [-3.75, -0.72, 17.27], [-3.76, -0.71, 20.49], [-5.01, 7.23, 20.49], [-5.03, 7.24, 23.72], [-3.78, -0.74, 23.52], [-8.74, -0.72, 7.34], [-7.49, -1.44, 7.34], [-7.52, -1.45, 10.66], [-8.77, -0.73, 10.66], [-8.76, -0.72, 14.03], [-7.51, -1.44, 14.03], [-7.51, -1.44, 17.27], [-8.76, -0.72, 17.27], [-8.77, -0.71, 20.49], [-7.52, -1.43, 20.48], [-7.54, -1.43, 23.56], [-8.79, -0.73, 23.52], [-1.23, 3.61, 7.34], [-8.74, 0.72, 7.34], [-8.77, 0.71, 10.66], [-1.26, 3.6, 10.66], [-1.25, 3.61, 14.03], [-8.76, 0.72, 14.03], [-8.76, 0.72, 17.27], [-1.25, 3.61, 17.27], [-1.26, 3.62, 20.53], [-8.76, 0.73, 20.5], [-8.78, 0.68, 23.94], [-1.3, 3.58, 23.94], [-2.49, 5.78, 7.34], [-9.99, 2.89, 7.34], [-10.02, 2.88, 10.66], [-2.51, 5.77, 10.66], [-2.5, 5.78, 14.03], [-10.01, 2.89, 14.03], [-10.01, 2.89, 17.27], [-2.5, 5.78, 17.27], [-2.51, 5.79, 20.55], [-10.02, 2.9, 20.56], [-10.03, 2.88, 24.28], [-2.51, 5.81, 24.03], [-3.74, 7.95, 7.34], [-2.49, 7.22, 7.34], [-2.51, 7.21, 10.66], [-3.76, 7.94, 10.66], [-3.75, 7.95, 14.03], [-2.5, 7.22, 14.03], [-2.5, 7.22, 17.27], [-3.75, 7.95, 17.27], [-3.77, 7.96, 20.49], [-2.51, 7.24, 20.51], [-2.53, 7.24, 23.82], [-3.78, 7.94, 23.56], [-3.79, 1.7, 35.75], [-6.42, 7.55, 35.76], [-5.29, 0.4, 33.94], [-2.42, 0.18, 33.99], [-3.79, 1.7, 32.02], [-6.42, 7.55, 32.03], [-5.3, 0.4, 30.12], [-2.41, 0.2, 30.16], [-3.76, 1.7, 28.18], [-6.45, 7.55, 28.17], [-5.24, 0.41, 26.31], [-2.39, 0.2, 26.41], [-9.55, 2.14, 35.75], [-0.92, 1.48, 35.76], [-2.29, 3.0, 33.94], [-8.17, 0.62, 33.99], [-9.55, 2.13, 32.02], [-0.92, 1.48, 32.03], [-2.29, 3.0, 30.14], [-8.17, 0.62, 30.14], [-9.58, 2.14, 28.17], [-0.89, 1.5, 28.18], [-2.24, 3.04, 26.27], [-8.19, 0.58, 26.36], [-3.54, 7.34, 35.75], [-3.67, 4.51, 35.76], [-5.04, 6.04, 33.94], [-2.17, 5.82, 33.99], [-3.54, 7.33, 32.02], [-3.67, 4.52, 32.03], [-5.05, 6.04, 30.12], [-2.17, 5.82, 30.16], [-3.53, 7.34, 28.18], [-3.65, 4.53, 28.2], [-5.07, 6.06, 26.42], [-2.28, 5.78, 26.24], [-6.79, -0.9, 35.75], [-9.42, 4.95, 35.76], [-10.8, 6.47, 33.94], [-7.92, 6.25, 33.99], [-6.8, -0.9, 32.02], [-9.42, 4.95, 32.03], [-10.79, 6.48, 30.12], [-7.92, 6.26, 30.15], [-6.76, -0.94, 28.12], [-9.45, 4.93, 28.15], [-10.74, 6.42, 26.29], [-7.9, 6.16, 26.2], [-6.54, 4.74, 35.75], [-6.67, 1.91, 35.76], [-8.05, 3.44, 33.94], [-5.17, 3.22, 33.99], [-6.55, 4.73, 32.02], [-6.67, 1.92, 32.03], [-8.05, 3.43, 30.13], [-5.17, 3.21, 30.15], [-6.59, 4.75, 28.19], [-6.68, 1.89, 28.17], [-8.15, 3.44, 26.37], [-5.16, 3.19, 26.49]], "largest_force_eV_per_A": 0.201}, "run_times": ["structure search with the learned potential PET-MAD and D3 (240 atoms): 1,069 s on 16 vCPUs (AMD EPYC).", "r²SCAN+rVV10 potentials and edges of a bulk crystal in our DFT code (4 atoms): 3 s on 16 vCPUs (AMD EPYC).", "HSE06 band edges of a bulk crystal in our DFT code (4 atoms): 4 s on 16 vCPUs (AMD EPYC).", "r²SCAN+rVV10 relaxation of a slab in our DFT code, 5 runs (60 to 240 atoms): 60 to 1,065 s each on 16 vCPUs (AMD EPYC, Intel Xeon).", "r²SCAN+rVV10 single point of a slab in our DFT code, 2 runs (240 atoms): 344 to 377 s each on 60 vCPUs (Intel Xeon).", "r²SCAN+rVV10 single point of a slab in our DFT code, 3 runs (60 to 180 atoms): 76 to 143 s each on 16 vCPUs (Intel Xeon)."]}